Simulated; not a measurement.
{"formula": "SrPdBi", "space_group": "P6_3/mmc", "property": "orbital make-up of the electronic states", "method": {"name": "r²SCAN+rVV10, with Löwdin's projections of the states", "program": "our DFT code", "known_error": "In our tests on 61 crystals, our DFT code and VASP agreed within 0.05 eV on a centre and 1 point on a share nine times in ten, but another choice of orbitals often changes a share by 10 to 60% of itself, and typically moves a centre by 0.1 eV, or by 0.3 for an early metal's d and 0.7 for a metal's p."}, "notes": ["Our DFT code projects the states on free atoms' orbitals, made orthogonal by Löwdin's method, and our own script averages over energy, so counts and shares are approximate.", "A shell's centre is the mean energy of the middle 80% of its filled states, over all its element's atoms, and its marks are the means around their 10% and 90% points. Its count includes its share of the bonds, so a formally empty shell has one too.", "Energies are from the Fermi level, and states are counted down to −12 eV, or −17 for Bi 6s and Bi 6p. A shell may have gaps between its marks, so its centre is a mean and needn't be a level. Weight in a distant band can pull a mark far out, and the centre too.", "Densities of states are of both spins, and are converged to about 5%, except beside narrow peaks and in dips. Those at the Fermi level are averaged over about 0.1 eV, so beside a steep edge they take in its tail.", "The rest of the states lies in shells that aren't named, such as most elements' outer s, or in no orbital, as between the atoms. Most metals' empty p shells aren't projected on, so their neighbours' counts and shares take in part of that weight.", "The empty d shell of Sr is projected on for the shares, and not for the counts.", "The d shell of Sr is wide enough to take in part of the neighbours' states, so its weight at the Fermi level can be too high.", "These states are calculated without spin–orbit coupling, which would split Bi 6p."], "caution": "The crystal's structure or ground state is in some doubt; see the notes after the results.", "structure": {"cell": {"a": 4.652, "c": 9.061}, "sites": [["Sr", "2a", 0, 0, 0], ["Pd", "2c", "1/3", "2/3", 0.25], ["Bi", "2d", "1/3", "2/3", 0.75]], "relaxed_in": "r²SCAN+rVV10", "starting_structure": "a guess, made by putting other elements into another crystal's structure, and relaxing or resizing it with learned potentials"}, "values": {"filled_shells": {"Pd 4d": {"electrons_per_atom": 9.5, "centre_eV": -2.48, "lower_mark_eV": -3.6, "upper_mark_eV": -1.3}, "Bi 6s": {"electrons_per_atom": 1.7, "centre_eV": -10.74, "lower_mark_eV": -11.0, "upper_mark_eV": -7.7}, "Bi 6p": {"electrons_per_atom": 4.1, "centre_eV": -2.09, "lower_mark_eV": -4.0, "upper_mark_eV": -0.2}}, "states_at_the_fermi_level_per_eV_per_atom": 0.9, "mean_states_per_eV_per_atom_in_ranges_from_the_fermi_level": {"−1.5 to 0 eV": 0.75, "−0.3 to 0 eV": 1.08, "0 to 0.3 eV": 0.48, "0 to 1.5 eV": 0.21}, "shares_at_the_fermi_level_percent": {"Bi 6p": 49, "Pd 4d": 27, "Sr 4d": 19, "Bi 6s": 1, "the rest": 4}, "states_at_the_fermi_level_per_eV_per_atom_of_its_element": {"Sr 4d": 0.51, "Pd 4d": 0.74, "Bi 6s": 0.02, "Bi 6p": 1.33}}, "ground_state": {"method": "r²SCAN+rVV10", "program": "our DFT code", "energy_above_hull_meV_per_atom": 41, "magnetic_order": "ferromagnetic", "kind_of_order_is_decided_in_this_method": false}, "notes_on_the_results": {"notes": ["Within 1.5 eV of the Fermi level the density of states, per eV and atom and averaged over about 0.1 eV, is highest (1.13) at −0.10 eV. It stays above half of that from −1.18 to +0.13 eV. Within 1.5 eV of the Fermi level it is lowest (0.062) at +1.40 eV.", "The remaining notes are on the crystal's structure and ground state.", "The crystal lies 41 meV per atom above another structure of this formula, one built by analogy with a form of CaPdBi, in space group Pnma.", "The magnetic order is undecided, since the lowest states are too close to rank with confidence. DFT often gives a metal weak moments that the real one lacks, so this one's may not be real."]}, "run_times": {"this_property": ["Our DFT code, r²SCAN+rVV10 single point with density of states, 4 runs (6 atoms, 2,048-point k-mesh for the density of states, spin-polarised): from 31 s (324 k-points) to 52 s (1,014 k-points) on 16 vCPUs (Intel Xeon), summing to 2.7 min.", "Of these, the runs added for the analysis of the shells (methods run: r²SCAN+rVV10) used 22 vCPU-minutes.", "Of these, the runs added for the analysis of the Fermi level (methods run: r²SCAN+rVV10) used 21 vCPU-minutes.", "A calculation may also rest on runs that weren't added for it."]}}